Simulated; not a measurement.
{"formula": "PaNbO5", "space_group": "P222_1", "property": "effective masses", "method": {"name": "r²SCAN without spin–orbit coupling or phonons, as the bare bands' conductivity masses, averaged over each edge's carriers at 300 K", "program": "The DFT code and BoltzTraP2 26.3.1", "known_error": "We have no test on f bands, whose masses depend strongly on the functional."}, "notes": ["A carrier's mass is the harmonic mean over directions.", "The distance to the next band is the least at one k-point, among the states within 0.1 eV of the edge.", "Values are capped at 50 mₑ. A heavier mass is only rough, and the interpolation's noise can make it far too light.", "In reality an actinide's 5f bands are much changed by spin–orbit coupling and by correlation, which are left out, so the figures for any edge that is made of them are only a rough guide.", "Coordinates of k are in the reciprocal axes of the conventional cell.", "The remaining notes are on the crystal's structure and ground state.", "Few compounds of Pa have been made, so a missing competing phase is likelier than usual.", "Where empty 5f levels set the gap, that in r²SCAN can be far narrower than a hybrid functional's, and we haven't tested it against measurement."], "structure": {"cell": {"a": 4.145, "b": 6.474, "c": 7.512}, "sites": [["Pa", "2c", 0, 0.4509, 0.25], ["Nb", "2a", 0.9155, 0, 0], ["O", "2a", 0.4907, 0, 0], ["O", "2c", 0, 0.0848, 0.25], ["O", "2d", 0.5, 0.4471, 0.25], ["O", "4e", 0.0106, 0.3025, 0.542]], "relaxed_in": "r²SCAN", "starting_structure": "a guess, made by putting other elements into another crystal's structure, and relaxing or resizing it with learned potentials"}, "values": {"electron_mass_mₑ": 1.2, "electron_masses_by_direction_mₑ": {"along c": 0.75, "along b": 0.81, "along a": "over 50"}, "electron_density_of_states_mass_mₑ": 3.6, "effective_density_of_conduction_states_at_300_K_per_cm3": 1.7e+20, "conduction_bottom_at": "Γ", "distance_to_the_next_conduction_band_eV": 0.33, "hole_mass_mₑ": 2.0, "hole_masses_by_direction_mₑ": {"along a": 0.98, "along c": 2.2, "along b": 40}, "hole_density_of_states_mass_mₑ": 3.1, "effective_density_of_valence_states_at_300_K_per_cm3": 1.4e+20, "valence_top_at": "zone-boundary point k = (0.5, 0, 0)", "distance_to_the_next_valence_band_eV": 0.17}, "ground_state": {"method": "r²SCAN", "program": "dft", "energy_above_hull_meV_per_atom": 0, "magnetic_order": "none"}, "notes_on_the_results": {"notes": ["The conduction band comes within 0.02 eV of its bottom at the zone-boundary point k = (0.5, 0, 0) too.", "Electrons, whose edge lies at Γ: 0.75 mₑ along c, 0.81 along b and 980 along a, with a harmonic mean of 1.17. Their band comes within 0.02 eV of that edge at the zone-boundary point k = (0.5, 0, 0), where the gap counts as direct. Their density-of-states mass, with all bands and valleys, is 3.61 mₑ. At the edge's own wavevector, the next band lies 0.52 eV higher. Among the states within 0.1 eV of the edge, that vertical distance falls to about 0.33 eV."]}, "run_times": {"this_property": ["r²SCAN single point with band energies, 2 runs (14 atoms, 54 k-points): 14 s (bands at 1 k-point) and 30 s (bands at 60 k-points) on 4 vCPUs (Intel Xeon).", "r²SCAN single point with band energies, 4 runs (14 atoms, 54 k-points): from 16 s (bands at 320 k-points) to 22 s (bands at 251 k-points) on 16 vCPUs, summing to 74 s.", "BoltzTraP2, band interpolation and Boltzmann transport (14 atoms, 7 bands, 534 irreducible k-points): 4 s on 4 vCPUs (AMD EPYC).", "Together these used 23 vCPU-minutes."]}}